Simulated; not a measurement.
{"material": "Fm-3m RbF(100) on Amm2 BaTiO₃(100)", "family": "junctions of semiconductors and insulators", "design": {"substrate": "BaTiO3 Amm2", "film": "RbF", "fit": 1}, "method": "One abrupt interface between two stoichiometric slabs in vacuum, at 0 K, with the film strained to the substrate. Indices are on the axes of each space group's standard setting. Each crystal was relaxed beforehand in r²SCAN+rVV10 in VASP. The learned potential PET-MAD ranked its faces and endings, and with D3 chose the arrangement, and but for magnetic metals and some other magnets set the film's thinning and inner displacements and each slab's far face, which DFT holds as they are. r²SCAN+rVV10 in our DFT code (PAW, 480 eV, dipole correction) relaxed up to 6 Å on each side of the interface, and the same atoms of each slab alone, for up to three pairs of endings. The values are those of the pair with the highest work of separation less the cost of its two cuts, which is the potential's less what the bare slabs gain in DFT. Band edges are those of the unstrained bulk crystals in HSE06, plus any spin–orbit shift from r²SCAN in VASP, lined up by the atoms' potentials in each slab's middle, and followed to the interface along any field there.", "check_against_measurements": {"summary": "The valence offsets were compared with published measurements on 103 pairs, whatever face was measured, and the conduction offsets on 40, many of them derived from measured gaps. They were 0.91 and 0.93 eV off (root mean square). Half of the valence offsets were within 0.38 eV, but 19 missed by over 1 eV, and the worst by 3.9 eV. Sorted afterwards, those with a face that is said to be made neutral by a partly filled plane, or with a warning of a field, did no better than predicting no change, and those with a gap of over 6 eV were about 1.2 eV off. The work and the dipole are unchecked. About a fifth of the library was added after this comparison: most of its magnets, ordered alloys and semimetals, every crystal of over 24 atoms, and those with Pr, Nd or a noble gas.", "properties": {"valence offset": {"bar": "missed, with a mean error in a change of 0.92 eV, against a bar of 0.35 and 1.76 for predicting no change", "least_change_taken_as_resolved": "0.95 eV"}, "conduction offset": {"bar": "missed, with a mean error in a change of 0.70 eV, against a bar of 0.35 and 1.42 for predicting no change", "least_change_taken_as_resolved": "0.95 eV"}}}, "known_limit": "Our DFT code often warns that a k-mesh, which is shifted off Γ, lacks the crystal's symmetry. For 107 bulk crystals with that warning, the HSE06 gaps were within 0.1 eV of VASP's. Its effect on the slabs is untested.", "warnings": ["Nothing tests how far the two crystals would react in time, or whether this interface could be grown. Other faces, endings or oxygen contents can give very different values."], "substrate": {"formula": "BaTiO3", "space_group": "Amm2", "lattice_lengths_A": [3.972, 5.668, 5.683], "face": "(100)", "cells_in_the_ending": 1, "outer_planes_before_relaxing": "TiO₂, BaO at 2.0 Å", "on_the_relaxed_bare_face": "each element's outermost atom lies at a depth of 0.0 Å for O, 0.1 Å for Ti and 1.9 Å for Ba", "hse06_gap_eV": 3.52, "r2scan_rvv10_gap_without_spin_orbit_coupling_eV": 2.44, "spin_orbit_coupling_included": true, "bare_ionisation_energy_eV": 7.5, "bare_electron_affinity_eV": 3.99}, "film": {"formula": "RbF", "space_group": "Fm-3m", "lattice_lengths_A": [5.588, 5.588, 5.588], "face": "(100)", "cells_in_the_ending": 1, "outer_planes_before_relaxing": "RbF, RbF at 2.8 Å", "on_the_relaxed_bare_face": "each element's outermost atom lies at a depth of 0.0 Å for Rb and 0.1 Å for F", "note": "The lattice lengths are the unstrained crystal's, and the bare levels the strained film's.", "hse06_gap_eV": 7.74, "r2scan_rvv10_gap_without_spin_orbit_coupling_eV": 6.35, "spin_orbit_coupling_included": true, "bare_ionisation_energy_eV": 7.36, "bare_electron_affinity_eV": -0.38}, "fit": "1 cell of RbF(100) on 1 of BaTiO₃(100), with [01-1] along [011], in 16.1 Å² and 39 atoms; the film is strained by +1.7% and +1.4% in the plane and −0.4% along its normal", "values": {"valence_offset_eV": -2.55, "conduction_offset_eV": 1.68, "work_of_separation_J_per_m2": 1.75, "shortest_distance_across_A": 2.06, "interface_dipole_eV": -2.69, "alignment": "straddling (type I), with the lower conduction edge in BaTiO₃ and the higher valence edge in BaTiO₃"}, "standard_errors": {}, "definitions": {"valence_offset_eV": "The film's valence edge less the substrate's.", "conduction_offset_eV": "The film's conduction edge less the substrate's.", "work_of_separation_J_per_m2": "The energy to part the interface into two relaxed slabs, with the film still strained.", "shortest_distance_across_A": "The shortest distance between an atom of the substrate and one of the film.", "interface_dipole_eV": "How far joining raises the film's levels against the substrate's, from where a common vacuum level puts them."}, "search": ["the learned potential PET-MAD, with D3's dispersion, relaxed 32 placings of 2 pairs of endings, and has a work of separation of 1.78 J/m² for this one", "BaTiO₃ ends, before relaxing and in one cell of its face, in TiO₂, BaO at 2.0 Å", "RbF ends, before relaxing and in one cell of its face, in RbF, RbF at 2.8 Å"], "other_endings": ["in the same DFT with BaTiO₃ ending in BaO, TiO₂ at 2.0 Å, which ranks 0.99 J/m² behind: valence offset −3.81 eV, conduction offset +0.42 eV, dipole −0.36 eV and work of separation 0.76 J/m², with a bare ionisation energy of 3.91 eV for BaTiO₃ and F–Ba nearest across (its joined cell's furthest atom, of Ba, moved 0.09 Å)"], "bonding": "shortest distance across 2.06 Å (F–Ti, the film's atom first); contacts within 1.17 times their covalent radii and 0.7 Å of both atoms' shortest: F–Ti 6.2 per nm² at 2.06 Å, Rb–O 24.8 per nm² at 2.87–2.92 Å", "structure": {"cell_A": [[4.013, 0.0, 0.0], [0.011, 4.013, 0.0], [0.0, 0.0, 50.4]], "symbols": "Ba O Ti O O Ba O Ti O O Ba O Ti O O Ba O Ti O O Ba O Ti O O Rb F Rb F Rb F Rb F Rb F Rb F Rb F", "substrate_atoms": 25, "positions_from_the_learned_potential_A": [[0.02, 4.01, 6.94], [2.07, 2.06, 6.89], [1.98, 1.97, 8.78], [2.05, 0.07, 8.8], [0.07, 2.05, 8.8], [0.01, 0.0, 10.84], [2.07, 2.06, 10.83], [1.97, 1.97, 12.8], [2.06, 0.08, 12.8], [0.09, 2.06, 12.8], [0.01, 0.01, 14.78], [2.07, 2.06, 14.78], [1.97, 1.97, 16.77], [2.06, 0.08, 16.77], [0.09, 2.06, 16.77], [0.01, 0.01, 18.75], [2.07, 2.06, 18.75], [1.95, 1.95, 20.74], [2.06, 0.1, 20.74], [0.1, 2.06, 20.74], [4.02, 4.01, 22.76], [2.08, 2.07, 22.72], [1.95, 1.94, 24.66], [2.07, 0.12, 24.7], [0.12, 2.07, 24.7], [0.05, 0.06, 43.51], [2.06, 2.06, 43.46], [2.07, 2.07, 40.72], [0.05, 0.06, 40.75], [0.05, 0.06, 37.94], [2.06, 2.06, 37.94], [2.06, 2.06, 35.15], [0.05, 0.06, 35.15], [0.05, 0.06, 32.37], [2.06, 2.06, 32.37], [2.06, 2.07, 29.61], [0.05, 0.06, 29.59], [0.04, 0.04, 26.81], [2.09, 2.08, 26.7]], "relaxed_positions_A": [[0.02, 4.01, 6.94], [2.07, 2.06, 6.89], [1.98, 1.97, 8.78], [2.05, 0.07, 8.8], [0.07, 2.05, 8.8], [0.01, 0.0, 10.84], [2.07, 2.06, 10.83], [1.97, 1.97, 12.8], [2.06, 0.08, 12.8], [0.09, 2.06, 12.8], [0.01, 0.01, 14.78], [2.07, 2.06, 14.78], [1.97, 1.97, 16.77], [2.06, 0.08, 16.77], [0.09, 2.06, 16.77], [0.01, 0.01, 18.75], [2.07, 2.06, 18.75], [1.96, 1.95, 20.73], [2.06, 0.09, 20.74], [0.1, 2.06, 20.74], [4.03, 4.02, 22.76], [2.07, 2.07, 22.73], [1.95, 1.94, 24.66], [2.07, 0.12, 24.7], [0.12, 2.07, 24.7], [0.05, 0.06, 43.48], [2.06, 2.06, 43.43], [2.07, 2.07, 40.7], [0.04, 0.06, 40.72], [0.05, 0.05, 37.91], [2.06, 2.06, 37.91], [2.06, 2.06, 35.13], [0.05, 0.05, 35.13], [0.05, 0.05, 32.35], [2.06, 2.06, 32.35], [2.06, 2.06, 29.56], [0.05, 0.05, 29.6], [0.03, 0.04, 26.79], [2.08, 2.08, 26.71]], "largest_force_eV_per_A": 0.005}, "run_times": ["structure search with the learned potential PET-MAD and D3 (39 atoms): 83 s on 16 vCPUs (Intel Xeon).", "r²SCAN+rVV10 potentials and edges of a bulk crystal in our DFT code, 2 runs (2 to 5 atoms): 7 to 17 s each on 16 vCPUs (AMD EPYC, Intel Xeon).", "HSE06 band edges of a bulk crystal in our DFT code, 2 runs (2 to 5 atoms): 4 to 19 s each on 16 vCPUs (AMD EPYC, Intel Xeon).", "r²SCAN+rVV10 relaxation of a slab in our DFT code, 5 runs (14 to 39 atoms): 10 to 286 s each on 16 vCPUs (AMD EPYC, Intel Xeon).", "r²SCAN+rVV10 single point of a slab in our DFT code, 5 runs (14 to 39 atoms): 6 to 58 s each on 16 vCPUs (AMD EPYC, Intel Xeon)."]}